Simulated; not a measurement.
{"formula": "FeNbTe5", "space_group": "Cmcm", "property": "altermagnetism and spin splitting", "method": {"name": "r²SCAN+rVV10", "program": "dft", "known_error": "Its classing of a given order agreed with a second analysis for all 137 antiferromagnets in our tests, so it is as sure as the calculated order and structure."}, "notes": ["The values leave out spin–orbit coupling.", "The remaining notes are on the crystal's structure and ground state.", "r²SCAN+rVV10 can give a metal moments that are too large, or that the real one lacks, and can choose the wrong order."], "caution": "The crystal's structure or ground state is in some doubt; see the notes after the results.", "values": {"is_altermagnet": false, "largest_spin_moment_within_a_sphere_μB": 2.54, "best_other_order_less_best_altermagnet_meV_per_magnetic_atom": -30}, "structure": {"cell": {"a": 3.675, "b": 13.562, "c": 15.296}, "sites": [["Fe", "4a", 0, 0, 0], ["Nb", "4c", 0, 0.4877, 0.25], ["Te", "4c", 0, 0.8301, 0.25], ["Te", "8f", 0, 0.1012, 0.1469], ["Te", "8f", 0, 0.3891, 0.0756]], "relaxed_in": "r²SCAN+rVV10", "starting_structure": "a guess, made by putting other elements into another crystal's structure, and relaxing or resizing it with learned potentials"}, "ground_state": {"method": "r²SCAN+rVV10", "program": "dft", "energy_above_hull_meV_per_atom": 37, "magnetic_order": "antiferromagnetic", "kind_of_order_is_decided_in_this_method": false}, "notes_on_the_results": {"notes": ["In the calculated order, spins are parallel out to 3.67 Å, and opposed in all of the Fe–Fe pairs at 7.03 Å and in none at 7.35 Å. The real crystal's pattern can be another.", "It isn't an altermagnet, since a translation takes one spin's atoms to the other's, which makes the two spins' bands the same at every k-point. Of the orders that were searched, the best altermagnet lies 30 meV per Fe higher. That compares the best order of each sort on the structure and k-points of the search's rougher runs, and so leaves out what each gains by relaxing.", "The remaining notes are on the crystal's structure and ground state.", "The magnetic order is undecided, since the lowest states are too close to rank with confidence."]}}